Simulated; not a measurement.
{"formula": "CmS2", "space_group": "P2_1/c", "property": "Bader charges", "method": {"name": "r²SCAN, with Bader's analysis of the density", "program": "our DFT code", "known_error": "In our tests on over 100 crystals, our DFT code's and VASP's mean charges of an element differed by 0.01 e in the median, and by about 0.3 e at most, in perchlorates, where our DFT code's match a calculation with all the electrons."}, "notes": ["Sites are numbered by element in the order of the structure's list, and are given only where an element's atoms differ by 0.05 e or more.", "A Bader charge is not an oxidation state: in a salt it's usually smaller, and in an alloy it also counts how the atoms share the space.", "Our own script averages the atoms' charges, and gives any maximum of the density on a bond between two like atoms of a non-metal or metalloid to those atoms.", "The values leave out spin–orbit coupling.", "The remaining notes are on the crystal's structure and ground state.", "Nearly all the compounds of Cm from which the hull is built are copies of like elements' compounds, so a missing competing phase is likelier than usual.", "r²SCAN can choose the wrong magnetic order, or give one to a crystal that really has none."], "values": {"mean_charges_e": {"Cm": 1.86, "S": -0.93}, "charges_of_unlike_sites_e": {"S1": -1.23, "S2": -0.63}, "mean_basin_volumes_Å3": {"Cm": 18.5, "S": 22.7}}, "structure": {"cell": {"a": 8.022, "b": 3.997, "c": 7.984, "beta": 90.03}, "sites": [["Cm", "4e", 0.2243, 0.2085, 0.3692], ["S", "4e", 0.132, 0.7364, 0.1256], ["S", "4e", 0.4968, 0.6568, 0.3915]], "relaxed_in": "r²SCAN", "starting_structure": "a guess, made by putting other elements into another crystal's structure, with its cell estimated from like compounds, by learned potentials and a fit to DFT's volumes"}, "ground_state": {"method": "r²SCAN", "program": "our DFT code", "energy_above_hull_meV_per_atom": 2, "magnetic_order": "antiferromagnetic"}, "notes_on_the_results": {"notes": ["The remaining notes are on the crystal's structure and ground state.", "At its size, the gap in r²SCAN is typically 20 to 40% too narrow, by our tests, and can be under half the real one."]}, "run_times": {"this_property": ["Our DFT code, r²SCAN single point with Bader charges (24 atoms, 96 k-points, spin-polarised): 76 s on 16 vCPUs (Intel Xeon)."]}}